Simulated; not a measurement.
{"formula": "Li2RaP2", "space_group": "I4/mmm", "property": "Bader charges", "method": {"name": "r²SCAN, with Bader's analysis of the density", "program": "our DFT code", "known_error": "In our tests on over 100 crystals, our DFT code's and VASP's mean charges of an element differed by 0.01 e in the median, and by about 0.3 e at most, in perchlorates, where our DFT code's match a calculation with all the electrons."}, "notes": ["A Bader charge is not an oxidation state: in a salt it's usually smaller, and in an alloy it also counts how the atoms share the space.", "Our own script averages the atoms' charges, and gives any maximum of the density on a bond between two like atoms of a non-metal or metalloid to those atoms.", "The values leave out spin–orbit coupling.", "The remaining notes are on the crystal's structure and ground state.", "Nearly all the compounds of Ra from which the hull is built are copies of like elements' compounds, so a missing competing phase is likelier than usual."], "values": {"mean_charges_e": {"Li": 0.86, "Ra": 1.33, "P": -1.52}, "mean_basin_volumes_Å3": {"Li": 3.7, "Ra": 29.8, "P": 33.7}}, "structure": {"cell": {"a": 4.564, "c": 10.05}, "sites": [["Li", "4d", 0, 0.5, 0.25], ["Ra", "2a", 0, 0, 0], ["P", "4e", 0, 0, 0.3853]], "relaxed_in": "r²SCAN", "starting_structure": "a guess, made by putting other elements into another crystal's structure, with its cell estimated from like compounds, by learned potentials and a fit to DFT's volumes"}, "ground_state": {"method": "r²SCAN", "program": "our DFT code", "energy_above_hull_meV_per_atom": 0, "magnetic_order": "none"}, "notes_on_the_results": {"notes": ["The remaining notes are on the crystal's structure and ground state.", "At its size, the gap in r²SCAN is typically 20 to 40% too narrow, by our tests, and can be under half the real one."]}, "run_times": {"this_property": ["Our DFT code, r²SCAN single point with Bader charges (5 atoms, 400 k-points): 9 s on 4 vCPUs (Intel Xeon)."]}}